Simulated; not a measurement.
{"property": "nucleation of a metal on a surface: a small cluster, flat against heaped", "metal": "Bi", "atoms": 5, "substrate": "Ir(111)", "series": ["Bi clusters on Ir(111), by the number of atoms", "Clusters of 5 atoms on Ir(111), by the metal", "Clusters of 5 Bi atoms, by the substrate"], "slab": "The slab was cut from the bulk crystal, and its lowest 32 atoms are held. Its cell has 64 atoms.", "method": "Plane-wave PAW DFT, with a dipole correction, a 3×3 k-mesh and 0.15 eV of Gaussian smearing, from which the energies are extrapolated to none. r²SCAN+rVV10 (cutoff 570 eV) chose the structures. RPBE (420 eV) and PBEsol (420 eV) relaxed those again wherever they give a value, with no wider search. Each of these has its own lattice constant. In the DFT code each final energy had a search for lower electronic states with collinear spins, which doesn't try every magnetic order. There is no spin–orbit, zero-point or thermal term, and no vibrations were calculated. The free atom is in each method's lowest state, which needn't be the real atom's.", "search": "The learned potentials PET-MAD-S v1.6.0 and PET-OMat-S v1.0.0 (with D3) relaxed 240 random, grown and altered starts, and any that split or came within 4.3 Å of its periodic image was dropped. r²SCAN+rVV10 at 450 eV on a 2×2 k-mesh shifted off Γ began to relax 11 of their low structures, and went on with 5, of which 2 had the full settings. A potential also chose some of the relaxations' steps, but every structure here ends on DFT's own forces (at most 0.06 eV/Å, or 0.08 in the other relaxed methods).", "definitions": "A cluster is heaped if an atom sits on top of others, or stands over 1.2 Å above one and clearly further from the slab, so an upright one counts. Any other is called flat, and can be tilted, puckered or even three-dimensional. Either may be a saddle. One under which a bond of the slab has parted counts apart, as reacted. Reactions, alloying and defects weren't searched for. But for their difference, the energies are of the lower of flat and heaped, and a positive binding is a gain.", "known_errors": "This method missed our own marks against measurements. In r²SCAN+rVV10, dimers' binding on metals had a median error of 47% (0.09 eV; always guessing the measured median gives 34%), too strong in 6 of 14, with the right sign in 10 of 11 changes over 0.1 eV. Lone atoms' binding, nearly all on metals, had a median error of 26% (0.53 eV; always guessing the measured median gives 15%), too strong in 21 of 26, with the right sign in 48 of 62 changes over 0.1 eV. Whether the flat cluster of six is the lower gave the observed wetting in 50 of 59 pairs, and wrongly said 'wets' in 9 and 'does not wet' in 0, while guessing that metals alone are wetted gets 50. No nitride, silica or passivated face was among these. A search of twice the effort from another seed, on 25 random pairs of this sort, ended over 0.1 eV lower for 8 of 129 structures and as much higher for 1 (by at most 1.2 eV, or 11% of that one's binding against free atoms). It found 6 forms that the first hadn't, and missed 3. With a denser mesh (and a metal one layer thicker) or a wider sheet, the binding per atom of 12 clusters of four against free atoms moved by at most 0.09 eV (2%). Heaped less flat moved by at most 0.11 eV (10% of its mean size), but for one case whose new search missed the lowest heap, by 2.0 eV.", "doubts": ["Some of these results are doubtful; see the notes after them."], "energies_eV": {"heaped less flat, for the whole cluster (positive if flat is lower)": {"r²SCAN+rVV10": 3.36, "RPBE": 2.67, "PBEsol": 2.96}, "binding per atom, against lone adatoms": {"r²SCAN+rVV10": -0.17, "RPBE": -0.2, "PBEsol": -0.17}, "binding of the last atom, against a lone adatom": {"r²SCAN+rVV10": -0.28, "RPBE": -0.36, "PBEsol": -0.29}, "binding per atom, against free atoms": {"r²SCAN+rVV10": 4.22, "RPBE": 3.44, "PBEsol": 4.44}, "binding against two clusters, of 3 and 2 atoms": {"r²SCAN+rVV10": -0.47, "RPBE": -0.57, "PBEsol": -0.49}}, "agreement_on_the_sign": {"heaped less flat, for the whole cluster (positive if flat is lower)": "all 3 methods agree", "binding per atom, against lone adatoms": "all 3 methods agree"}, "structures_in_r²SCAN+rVV10": {"surface_cell_ang": [[10.84, 0.0], [5.42, 9.39]], "flat": {"shape": "planar", "raised_atoms": 0, "distances_between_neighbours_ang": [3.26, 3.42, 3.52, 3.71], "each_atom's_nearest_in_the_slab_ang": ["Ir 2.68, Ir 2.69, Ir 2.80", "Ir 2.68, Ir 2.72, Ir 2.77", "Ir 2.67, Ir 2.75, Ir 2.84", "Ir 2.67, Ir 2.68, Ir 2.84", "Ir 2.65, Ir 2.72, Ir 2.89"], "heights_over_the_clean_slab's_highest_atom_but_H_ang": [2.26, 2.26, 2.31, 2.25, 2.28], "largest_move_of_a_slab_atom_but_H_ang": 0.14, "bader_charge_e": 2.22, "atoms'_Hirshfeld_moments_muB": [0.0, 0.0, 0.0, 0.0, 0.0], "moment_of_the_cell_muB": 0.0, "work_function_eV": 3.87, "binding_within_the_cluster_lifted_off_and_frozen_eV": 3.72, "binding_of_that_frozen_cluster_to_the_slab_eV": 17.36, "distance_to_its_periodic_image_ang": 4.7, "atoms_from_its_middle_ang": ["Bi -5.62 -3.50 -0.01", "Bi -2.54 -1.79 -0.01", "Bi 2.87 1.06 0.04", "Bi 5.68 3.02 -0.02", "Bi -0.38 1.21 0.01"], "nearest_slab_atoms_ang": ["Ir -1.39 2.11 -2.27", "Ir 2.72 -0.32 -2.25", "Ir 5.43 4.48 -2.25", "Ir 6.81 2.07 -2.25", "Ir -6.82 -2.60 -2.23", "Ir -1.32 -2.64 -2.24", "Ir -5.41 -4.98 -2.24", "Ir -2.73 -0.25 -2.24", "Ir 0.02 -0.31 -2.22", "Ir 4.09 2.10 -2.19", "Ir -4.07 -2.61 -2.17", "Ir 1.36 2.10 -2.13"]}, "heaped": {"shape": "three-dimensional", "raised_atoms": 1, "distances_between_neighbours_ang": [3.17, 3.18, 3.19, 3.19, 3.31, 3.34, 3.63, 3.63], "each_atom's_nearest_in_the_slab_ang": ["Ir 2.68, Ir 2.81, Ir 2.84", "Ir 2.68, Ir 2.81, Ir 2.84", "Ir 2.68, Ir 2.82, Ir 2.83", "Ir 2.68, Ir 2.82, Ir 2.83", "Ir 4.41"], "heights_over_the_clean_slab's_highest_atom_but_H_ang": [2.35, 2.35, 2.34, 2.34, 4.36], "largest_move_of_a_slab_atom_but_H_ang": 0.19, "bader_charge_e": 1.81, "atoms'_Hirshfeld_moments_muB": [0.0, 0.0, 0.0, 0.0, 0.0], "moment_of_the_cell_muB": 0.0, "work_function_eV": 4.01, "binding_within_the_cluster_lifted_off_and_frozen_eV": 7.23, "binding_of_that_frozen_cluster_to_the_slab_eV": 10.49, "distance_to_its_periodic_image_ang": 6.1, "atoms_from_its_middle_ang": ["Bi 2.40 -0.54 -0.40", "Bi 0.74 2.35 -0.40", "Bi -0.75 -2.34 -0.41", "Bi -2.40 0.52 -0.41", "Bi 0.01 0.01 1.61"], "nearest_slab_atoms_ang": ["Ir 0.66 3.59 -2.78", "Ir -0.68 -3.61 -2.77", "Ir -3.47 1.21 -2.77", "Ir 3.44 -1.23 -2.78", "Ir 2.05 1.18 -2.59", "Ir -2.08 -1.20 -2.62", "Ir -0.71 1.21 -2.57", "Ir 0.70 -1.22 -2.57"]}}, "lone_adatom": {"binding_against_the_free_atom_eV": {"r²SCAN+rVV10": 4.39, "RPBE": 3.64, "PBEsol": 4.61}, "in_r²SCAN+rVV10": {"each_atom's_nearest_in_the_slab_ang": ["Ir 2.70, Ir 2.70, Ir 2.70"], "heights_over_the_clean_slab's_highest_atom_but_H_ang": [2.23], "largest_move_of_a_slab_atom_but_H_ang": 0.07, "bader_charge_e": 0.6, "atoms'_Hirshfeld_moments_muB": [0.0], "moment_of_the_cell_muB": 0.0, "work_function_eV": 4.96}}, "free_atom's_unpaired_electrons": {"r²SCAN+rVV10": 3.0, "RPBE": 3.0, "PBEsol": 3.0}, "clean_slab_in_r²SCAN+rVV10": {"work_function_eV": 5.57}, "other_runs": "Those of the lone adatom, the clean slab and the other references are in this pair's record of two atoms, and each smaller cluster's in its own.", "notes_on_the_results": {"doubts": ["With 5 Bi a learned potential gave a lower structure that came too near its periodic image, such as an endless chain, so a larger cell may hold a lower and longer shape."]}, "run_times": ["search for a cluster's structures on the learned potential PET-MAD-S v1.6.0 (69 atoms): 573 s on 8 vCPUs (Intel Xeon).", "search for a cluster's structures on the learned potential PET-OMat-S v1.0.0 (69 atoms): 350 s on 8 vCPUs (AMD EPYC).", "r²SCAN+rVV10 points of a first look at a cluster (first steps chosen on PET-MAD-S v1.6.0, corrected to them), in the DFT code, 4 runs (69 atoms): 18 to 35 s each on one H100.", "r²SCAN+rVV10 points of a first look at a cluster (first steps chosen on PET-OMat-S v1.0.0, corrected to them), in the DFT code, 7 runs (69 atoms): 15 to 17 s each on one H100.", "r²SCAN+rVV10 points that relax a cluster, with the search for lower states (first steps chosen on PET-MAD-S v1.6.0, corrected to them), in the DFT code (69 atoms): 67 s on one H100.", "r²SCAN+rVV10 points that relax a cluster, with the search for lower states (first steps chosen on PET-OMat-S v1.0.0, corrected to them), in the DFT code (69 atoms): 47 s on one H100.", "RPBE points that relax a cluster, with the search for lower states (first steps chosen on PET-MAD-S v1.6.0, corrected to them), in the DFT code (69 atoms): 53 s on one H100.", "PBEsol points that relax a cluster, with the search for lower states (first steps chosen on PET-MAD-S v1.6.0, corrected to them), in the DFT code (69 atoms): 38 s on one H100.", "r²SCAN+rVV10 single points of a cluster lifted off its slab, with the search for lower states, in the DFT code, 2 runs (5 atoms): 15 to 18 s each on one H100.", "RPBE points that relax a cluster, with the search for lower states (first steps chosen on PET-OMat-S v1.0.0, corrected to them), in the DFT code (69 atoms): 26 s on one H100.", "PBEsol points that relax a cluster, with the search for lower states (first steps chosen on PET-OMat-S v1.0.0, corrected to them), in the DFT code (69 atoms): 27 s on one H100."]}